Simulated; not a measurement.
{"series": "Thermal ALD on Mo(321) from Mo(CO)6", "what_changes": "the co-reactant", "about": "These values are gathered from the members' own records, and the series may have further members that aren't given here. A pair of members is compared in the methods that have both. The methods disagree on it if two put it in opposite orders, each by more than any stated margin, and it's otherwise too close to tell if one is within that margin. Signs are counted likewise. A percentage is null where the mean size is within the margin. Agreement between methods doesn't show that they're right.", "quantities": [{"quantity": "the lowest temperature at which the film grows, limited or not, in K", "methods_and_checks": ["Our own mean-field simulations of thermal ALD on one face of the film, every 25 °C from 50 to 650 °C, with rate constants from plane-wave DFT: rev-vdW-DF2's structures and vibrations, and each functional's single points. Doses are 10 Pa of the precursor for 2 s and 100 Pa of each co-reactant for 10 s. optB88-vdW is close kin to rev-vdW-DF2, and RPBE has no dispersion, which can give a molecule a false barrier to landing. The model has only the film's own surface and buries free carbon only where a quantity says so, so it can miss the decomposition that ends a real window. It assumes that by-products never return, so that an uphill cycle can run, that a dose of Si or B limits itself, and that just one layer of a compound film can react in a cycle, and mixes freely. It also assumes that H and a co-reactant's own species don't crowd the precursor's, though in DFT's layers they do. Many windows rest on that, so a note gives rev-vdW-DF2's value with shared crowding where it differs. Each cycle has its own list of steps, whose choice can change a carbon-bearing precursor's growth hundreds of times, and decide whether there is any. A full layer can jam, since a step's products need their whole size in it, which can give a false lack of growth. Growth can be very sensitive to those sizes: making one residue 7% smaller cut one cycle's a hundredfold, and giving fragments that differ only in H their own sizes, in place of one, moved some onsets by over 200 K, in several functionals alike. Growth counts as the film's where it's near its composition, the precursor doesn't go on depositing with its residues, and no one foreign solid stays favoured, with over one atom a nm² of its foreign elements on the face, through all the doses (in unlimited growth, the precursor's) of the last cycle, or of most of the last ones where they swing. One usually is after some dose, so a real film may be impure. Growth doesn't count as self-limited where a longer dose of the precursor, or of a co-reactant with Al or Zn, was found to raise the deposit steeply, to several layers. All four functionals put every checked deposition from a halide, a carbonyl or RuO4 too far uphill, by about half of its enthalpy's mean size, so a lack of growth, or etching, may be false even where they agree. This model missed our pass mark against published processes (70% of each outcome right, and temperatures within 50 K, better than guessing their median and 75% in order). So did an earlier version, whose cases guided its changes. It ran at its own doses, on flat faces, and is fitted to no case, but wasn't built blind to any. Growth counted, self-limited or not, at any temperature that the paper tried, unless one foreign solid stayed favoured. The figures are rev-vdW-DF2's. Its new cases are too few for a pass. Of 6 processes that grew the metal, it grew it in 3, but all of those are just old cases with one more dose. In 6 that grew an oxide or a nitride, it grew no metal, but nothing else either. For 7 precursors, its temperatures of decomposition were a mean 219 K from the published ones (42% of the absolute temperature; +162 K with its sign), or 120 K (23%; +40 K) if their carbon can become graphite, against 85 K for guessing their median. Many of the published ones are only upper bounds, and one is disputed. On the old cases, which are no test of the changes, it grew the metal in 19 of the 24 that did (RPBE in 4, and rev-vdW-DF2 in 2 if every adsorbate crowds every other), and wrongly in 3 of the 11 that didn't. It was off by 78 K (16%; +58 K) in 18 lowest reported temperatures of growth, against 47 K for guessing, and by 267 K (50%; +255 K) in 8 of decomposition, or 126 K (24%; +37 K) with graphite, against 86 K. Temperatures outside 50 to 650 °C count as those ends, and without graphite 9 of the 15 precursors didn't decompose below 650 °C. Most of the processes that grew the metal burn the ligands of Ru, Rh or Ir, and none confirms the model's growth from a chloride, or of a silicide or an aluminide. The model also missed our pass mark on published processes for Co, Cu, Ni, Pt, W and four nitrides, with no silicide or aluminide among them. They were listed beforehand, but the model was then changed after runs on closely related cycles, and a few weren't calculated. In rev-vdW-DF2 it grew the metal in 13 of 15 that did (7 if every adsorbate crowds every other, and 4 in RPBE), though two of those were only a Cu precursor's own decomposition. The count stayed at 13 until more of nitrogen's steps were added, which made it 14, but that came after these results had been seen, so the gain is no test. It grew the metal in just 2 of 12 more that had been set aside as poorer tests. It grew a conducting nitride in 2 of 10 that did, and only from 450 °C. Of 28 that gave an oxide, another nitride or nothing, it wrongly grew the conductor in 11 (4 with that crowding), and nothing in 14. With O₂ or O₃ as the only co-reactant, all 12 processes of Co, Cu, Ni and W really gave oxides, but it gave the metal in 7. It was off by a mean 122 K (23% of the absolute temperature; +89 K with its sign) in 11 lowest reported temperatures of growth, most of all on the nitrides, against 79 K for guessing their median. In 11 temperatures of decomposition, many only bounds and none on Cu or Ni, it was off by 264 K (51%; +264 K), or 135 K (26%; +84 K) with graphite, against 66 K. Those figures count as 650 °C the 2 that didn't grow below that, and the 7 that didn't decompose (1 with graphite)."], "members": [{"member": "CH3OH", "note": "None up to 923 K in rev-vdW-DF2, r²SCAN+rVV10, optB88-vdW and RPBE. The cycles already deposit from 623 K in rev-vdW-DF2 (solid C), 548 K in r²SCAN+rVV10 (solid C), 648 K in optB88-vdW (solid C) and 498 K in RPBE (solid C), and only the favouring of that solid keeps this from counting. How much of it would form wasn't calculated. In the model all sites are alike, and each fragment and top has the best place that was found, so on this face every site can act as the step's edge, and the terraces have no paths of their own. The precursor's carbon has no sink in the model's main runs, so any that stays shuts the face, and limits the growth by assumption. A lack of deposition by the precursor alone, or a window's upper end, is therefore no sign that it's stable. In the other limit, if its carbon can also become graphite with no barrier, which may be too easy, the precursor alone first goes on depositing at 100 °C in rev-vdW-DF2. Only bare C atoms and chains become graphite, so any other fragments can jam the face, and delay that by over 100 K. Growth counts as self-limited at 200 °C in RPBE, though it's unlimited at a lower temperature. Only thresholds tell the two apart, so it may still rise in step with the dose. At 250 °C in r²SCAN+rVV10, where no growth is given, Mo starts to deposit within 200 more cycles, though perhaps not as the pure film. A functional was run so long at one temperature at most, so growth may start late at others too. Near or below the simulated amounts of C*, DFT's layers rebuild the face or react, so their saturation is unsure, and a real face may go on reacting."}, {"member": "H2", "note": "None up to 923 K in rev-vdW-DF2, optB88-vdW and RPBE. The cycles already deposit from 373 K in rev-vdW-DF2 (solid C), 523 K in r²SCAN+rVV10 (solid C), 573 K in optB88-vdW (solid C) and 498 K in RPBE (solid Mo2C), and only the favouring of that solid keeps this from counting. How much of it would form wasn't calculated. In the model all sites are alike, and each fragment and top has the best place that was found, so on this face every site can act as the step's edge, and the terraces have no paths of their own. The precursor's carbon has no sink in the model's main runs, so any that stays shuts the face, and limits the growth by assumption. A lack of deposition by the precursor alone, or a window's upper end, is therefore no sign that it's stable. In the other limit, if its carbon can also become graphite with no barrier, which may be too easy, the precursor alone first goes on depositing at 100 °C in rev-vdW-DF2. Only bare C atoms and chains become graphite, so any other fragments can jam the face, and delay that by over 100 K. Growth counts as self-limited at 150 to 225 °C in rev-vdW-DF2; 125 to 225 °C in optB88-vdW; 150 to 200 °C in RPBE, though it's unlimited at a lower temperature. Only thresholds tell the two apart, so it may still rise in step with the dose. Near or below the simulated amounts of C*, DFT's layers rebuild the face or react, so their saturation is unsure, and a real face may go on reacting.", "r²SCAN+rVV10": 548.0}, {"member": "H2O", "note": "None up to 923 K in rev-vdW-DF2, r²SCAN+rVV10, optB88-vdW and RPBE. The cycles already deposit from 373 K in rev-vdW-DF2 (solid C), 523 K in r²SCAN+rVV10 (solid C), 523 K in optB88-vdW (solid C) and 473 K in RPBE (solid C), and only the favouring of that solid keeps this from counting. How much of it would form wasn't calculated. In the model all sites are alike, and each fragment and top has the best place that was found, so on this face every site can act as the step's edge, and the terraces have no paths of their own. The precursor's carbon has no sink in the model's main runs, so any that stays shuts the face, and limits the growth by assumption. A lack of deposition by the precursor alone, or a window's upper end, is therefore no sign that it's stable. In the other limit, if its carbon can also become graphite with no barrier, which may be too easy, the precursor alone first goes on depositing at 100 °C in rev-vdW-DF2. Only bare C atoms and chains become graphite, so any other fragments can jam the face, and delay that by over 100 K. Growth counts as self-limited at 175 °C in RPBE, though it's unlimited at a lower temperature. Only thresholds tell the two apart, so it may still rise in step with the dose. Near or below the simulated amounts of C* and O*, DFT's layers rebuild the face or react, so their saturation is unsure, and a real face may go on reacting."}, {"member": "HCOOH", "note": "None up to 923 K in rev-vdW-DF2, r²SCAN+rVV10, optB88-vdW and RPBE. With shared crowding, 573 K. The cycles already deposit from 473 K in rev-vdW-DF2 (solid C), 523 K in r²SCAN+rVV10 (solid C), 498 K in optB88-vdW (solid MoO2) and 498 K in RPBE (solid C), and only the favouring of that solid keeps this from counting. How much of it would form wasn't calculated. In the model all sites are alike, and each fragment and top has the best place that was found, so on this face every site can act as the step's edge, and the terraces have no paths of their own. The precursor's carbon has no sink in the model's main runs, so any that stays shuts the face, and limits the growth by assumption. A lack of deposition by the precursor alone, or a window's upper end, is therefore no sign that it's stable. In the other limit, if its carbon can also become graphite with no barrier, which may be too easy, the precursor alone first goes on depositing at 100 °C in rev-vdW-DF2. Only bare C atoms and chains become graphite, so any other fragments can jam the face, and delay that by over 100 K. Growth counts as self-limited at 175 to 200 °C in r²SCAN+rVV10; 200 °C in RPBE, though it's unlimited at a lower temperature. Only thresholds tell the two apart, so it may still rise in step with the dose. Near or below the simulated amounts of C* and O*, DFT's layers rebuild the face or react, so their saturation is unsure, and a real face may go on reacting."}, {"member": "N2H4", "note": "None up to 923 K in rev-vdW-DF2, r²SCAN+rVV10, optB88-vdW and RPBE. With shared crowding, 598 K. The cycles already deposit from 373 K in rev-vdW-DF2 (solid C), 548 K in r²SCAN+rVV10 (solid C), 573 K in optB88-vdW (solid C) and 498 K in RPBE (solid Mo2C), and only the favouring of that solid keeps this from counting. How much of it would form wasn't calculated. In the model all sites are alike, and each fragment and top has the best place that was found, so on this face every site can act as the step's edge, and the terraces have no paths of their own. The precursor's carbon has no sink in the model's main runs, so any that stays shuts the face, and limits the growth by assumption. A lack of deposition by the precursor alone, or a window's upper end, is therefore no sign that it's stable. In the other limit, if its carbon can also become graphite with no barrier, which may be too easy, the precursor alone first goes on depositing at 100 °C in rev-vdW-DF2. Only bare C atoms and chains become graphite, so any other fragments can jam the face, and delay that by over 100 K. Growth counts as self-limited at 175 and 225 to 250 °C in r²SCAN+rVV10; 200 to 225 °C in optB88-vdW; 150 to 200 °C in RPBE, though it's unlimited at a lower temperature. Only thresholds tell the two apart, so it may still rise in step with the dose. Near or below the simulated amounts of C* and N*, DFT's layers rebuild the face or react, so their saturation is unsure, and a real face may go on reacting."}, {"member": "NH3", "note": "None up to 923 K in rev-vdW-DF2, r²SCAN+rVV10, optB88-vdW and RPBE. The cycles already deposit from 373 K in rev-vdW-DF2 (solid C), 548 K in r²SCAN+rVV10 (solid C), 573 K in optB88-vdW (solid C) and 498 K in RPBE (solid Mo2C), and only the favouring of that solid keeps this from counting. How much of it would form wasn't calculated. In the model all sites are alike, and each fragment and top has the best place that was found, so on this face every site can act as the step's edge, and the terraces have no paths of their own. The precursor's carbon has no sink in the model's main runs, so any that stays shuts the face, and limits the growth by assumption. A lack of deposition by the precursor alone, or a window's upper end, is therefore no sign that it's stable. In the other limit, if its carbon can also become graphite with no barrier, which may be too easy, the precursor alone first goes on depositing at 100 °C in rev-vdW-DF2. Only bare C atoms and chains become graphite, so any other fragments can jam the face, and delay that by over 100 K. Growth counts as self-limited at 175 °C in r²SCAN+rVV10; 150 to 200 °C in RPBE, though it's unlimited at a lower temperature. Only thresholds tell the two apart, so it may still rise in step with the dose. Near or below the simulated amounts of C* and N*, DFT's layers rebuild the face or react, so their saturation is unsure, and a real face may go on reacting."}, {"member": "O2", "note": "None up to 923 K in rev-vdW-DF2, r²SCAN+rVV10 and optB88-vdW. The cycles already deposit from 323 K in rev-vdW-DF2 (solid MoO2), 323 K in r²SCAN+rVV10 (solid MoO2) and 323 K in optB88-vdW (solid MoO2), and only the favouring of that solid keeps this from counting. How much of it would form wasn't calculated. With O2 or O3 alone, all 12 checked published processes of Co, Cu, Ni and W gave oxides, which can't grow in these cycles, so the growth of metallic Mo is probably false. In the model all sites are alike, and each fragment and top has the best place that was found, so on this face every site can act as the step's edge, and the terraces have no paths of their own. The precursor's carbon has no sink in the model's main runs, so any that stays shuts the face, and limits the growth by assumption. A lack of deposition by the precursor alone, or a window's upper end, is therefore no sign that it's stable. In the other limit, if its carbon can also become graphite with no barrier, which may be too easy, the precursor alone first goes on depositing at 100 °C in rev-vdW-DF2. Only bare C atoms and chains become graphite, so any other fragments can jam the face, and delay that by over 100 K. MoO3 leaves as fast as its vapour pressure in the model allows at 300 to 375 °C in RPBE. That rate is an upper bound, and the pressure can be several powers of ten off, so any etching, onset or end of growth there is unsure. Near or below the simulated amounts of C* and O*, DFT's layers rebuild the face or react, so their saturation is unsure, and a real face may go on reacting.", "RPBE": 398.0}, {"member": "O2 and then H2", "note": "None up to 923 K in rev-vdW-DF2, r²SCAN+rVV10 and optB88-vdW. The cycles already deposit from 323 K in rev-vdW-DF2 (solid MoO2), 323 K in r²SCAN+rVV10 (solid MoO2) and 323 K in optB88-vdW (solid MoO2), and only the favouring of that solid keeps this from counting. How much of it would form wasn't calculated. In the model all sites are alike, and each fragment and top has the best place that was found, so on this face every site can act as the step's edge, and the terraces have no paths of their own. The precursor's carbon has no sink in the model's main runs, so any that stays shuts the face, and limits the growth by assumption. A lack of deposition by the precursor alone, or a window's upper end, is therefore no sign that it's stable. In the other limit, if its carbon can also become graphite with no barrier, which may be too easy, the precursor alone first goes on depositing at 100 °C in rev-vdW-DF2. Only bare C atoms and chains become graphite, so any other fragments can jam the face, and delay that by over 100 K. MoO3 leaves as fast as its vapour pressure in the model allows at 300 to 375 °C in RPBE. That rate is an upper bound, and the pressure can be several powers of ten off, so any etching, onset or end of growth there is unsure. Near or below the simulated amounts of C* and O*, DFT's layers rebuild the face or react, so their saturation is unsure, and a real face may go on reacting.", "RPBE": 398.0}, {"member": "O3", "note": "None up to 923 K in rev-vdW-DF2, r²SCAN+rVV10 and optB88-vdW. The cycles already deposit from 323 K in rev-vdW-DF2 (solid MoO2), 323 K in r²SCAN+rVV10 (solid MoO2) and 323 K in optB88-vdW (solid MoO2), and only the favouring of that solid keeps this from counting. How much of it would form wasn't calculated. With O2 or O3 alone, all 12 checked published processes of Co, Cu, Ni and W gave oxides, which can't grow in these cycles, so the growth of metallic Mo is probably false. In the model all sites are alike, and each fragment and top has the best place that was found, so on this face every site can act as the step's edge, and the terraces have no paths of their own. The precursor's carbon has no sink in the model's main runs, so any that stays shuts the face, and limits the growth by assumption. A lack of deposition by the precursor alone, or a window's upper end, is therefore no sign that it's stable. In the other limit, if its carbon can also become graphite with no barrier, which may be too easy, the precursor alone first goes on depositing at 100 °C in rev-vdW-DF2. Only bare C atoms and chains become graphite, so any other fragments can jam the face, and delay that by over 100 K. MoO3 leaves as fast as its vapour pressure in the model allows at 300 to 375 °C in RPBE. That rate is an upper bound, and the pressure can be several powers of ten off, so any etching, onset or end of growth there is unsure. Near or below the simulated amounts of C* and O*, DFT's layers rebuild the face or react, so their saturation is unsure, and a real face may go on reacting.", "RPBE": 398.0}, {"member": "O3 and then H2", "note": "None up to 923 K in rev-vdW-DF2, r²SCAN+rVV10 and optB88-vdW. The cycles already deposit from 323 K in rev-vdW-DF2 (solid MoO2), 323 K in r²SCAN+rVV10 (solid MoO2) and 323 K in optB88-vdW (solid MoO2), and only the favouring of that solid keeps this from counting. How much of it would form wasn't calculated. In the model all sites are alike, and each fragment and top has the best place that was found, so on this face every site can act as the step's edge, and the terraces have no paths of their own. The precursor's carbon has no sink in the model's main runs, so any that stays shuts the face, and limits the growth by assumption. A lack of deposition by the precursor alone, or a window's upper end, is therefore no sign that it's stable. In the other limit, if its carbon can also become graphite with no barrier, which may be too easy, the precursor alone first goes on depositing at 100 °C in rev-vdW-DF2. Only bare C atoms and chains become graphite, so any other fragments can jam the face, and delay that by over 100 K. MoO3 leaves as fast as its vapour pressure in the model allows at 300 to 375 °C in RPBE. That rate is an upper bound, and the pressure can be several powers of ten off, so any etching, onset or end of growth there is unsure. Near or below the simulated amounts of C* and O*, DFT's layers rebuild the face or react, so their saturation is unsure, and a real face may go on reacting.", "RPBE": 398.0}]}, {"quantity": "the width of the film's window of self-limited growth up to 400 °C, in K (25 for each temperature in it)", "methods_and_checks": ["Our own mean-field simulations of thermal ALD on one face of the film, every 25 °C from 50 to 650 °C, with rate constants from plane-wave DFT: rev-vdW-DF2's structures and vibrations, and each functional's single points. Doses are 10 Pa of the precursor for 2 s and 100 Pa of each co-reactant for 10 s. optB88-vdW is close kin to rev-vdW-DF2, and RPBE has no dispersion, which can give a molecule a false barrier to landing. The model has only the film's own surface and buries free carbon only where a quantity says so, so it can miss the decomposition that ends a real window. It assumes that by-products never return, so that an uphill cycle can run, that a dose of Si or B limits itself, and that just one layer of a compound film can react in a cycle, and mixes freely. It also assumes that H and a co-reactant's own species don't crowd the precursor's, though in DFT's layers they do. Many windows rest on that, so a note gives rev-vdW-DF2's value with shared crowding where it differs. Each cycle has its own list of steps, whose choice can change a carbon-bearing precursor's growth hundreds of times, and decide whether there is any. A full layer can jam, since a step's products need their whole size in it, which can give a false lack of growth. Growth can be very sensitive to those sizes: making one residue 7% smaller cut one cycle's a hundredfold, and giving fragments that differ only in H their own sizes, in place of one, moved some onsets by over 200 K, in several functionals alike. Growth counts as the film's where it's near its composition, the precursor doesn't go on depositing with its residues, and no one foreign solid stays favoured, with over one atom a nm² of its foreign elements on the face, through all the doses (in unlimited growth, the precursor's) of the last cycle, or of most of the last ones where they swing. One usually is after some dose, so a real film may be impure. Growth doesn't count as self-limited where a longer dose of the precursor, or of a co-reactant with Al or Zn, was found to raise the deposit steeply, to several layers. All four functionals put every checked deposition from a halide, a carbonyl or RuO4 too far uphill, by about half of its enthalpy's mean size, so a lack of growth, or etching, may be false even where they agree. This model missed our pass mark against published processes (70% of each outcome right, and temperatures within 50 K, better than guessing their median and 75% in order). So did an earlier version, whose cases guided its changes. It ran at its own doses, on flat faces, and is fitted to no case, but wasn't built blind to any. Growth counted, self-limited or not, at any temperature that the paper tried, unless one foreign solid stayed favoured. The figures are rev-vdW-DF2's. Its new cases are too few for a pass. Of 6 processes that grew the metal, it grew it in 3, but all of those are just old cases with one more dose. In 6 that grew an oxide or a nitride, it grew no metal, but nothing else either. For 7 precursors, its temperatures of decomposition were a mean 219 K from the published ones (42% of the absolute temperature; +162 K with its sign), or 120 K (23%; +40 K) if their carbon can become graphite, against 85 K for guessing their median. Many of the published ones are only upper bounds, and one is disputed. On the old cases, which are no test of the changes, it grew the metal in 19 of the 24 that did (RPBE in 4, and rev-vdW-DF2 in 2 if every adsorbate crowds every other), and wrongly in 3 of the 11 that didn't. It was off by 78 K (16%; +58 K) in 18 lowest reported temperatures of growth, against 47 K for guessing, and by 267 K (50%; +255 K) in 8 of decomposition, or 126 K (24%; +37 K) with graphite, against 86 K. Temperatures outside 50 to 650 °C count as those ends, and without graphite 9 of the 15 precursors didn't decompose below 650 °C. Most of the processes that grew the metal burn the ligands of Ru, Rh or Ir, and none confirms the model's growth from a chloride, or of a silicide or an aluminide. The model also missed our pass mark on published processes for Co, Cu, Ni, Pt, W and four nitrides, with no silicide or aluminide among them. They were listed beforehand, but the model was then changed after runs on closely related cycles, and a few weren't calculated. In rev-vdW-DF2 it grew the metal in 13 of 15 that did (7 if every adsorbate crowds every other, and 4 in RPBE), though two of those were only a Cu precursor's own decomposition. The count stayed at 13 until more of nitrogen's steps were added, which made it 14, but that came after these results had been seen, so the gain is no test. It grew the metal in just 2 of 12 more that had been set aside as poorer tests. It grew a conducting nitride in 2 of 10 that did, and only from 450 °C. Of 28 that gave an oxide, another nitride or nothing, it wrongly grew the conductor in 11 (4 with that crowding), and nothing in 14. With O₂ or O₃ as the only co-reactant, all 12 processes of Co, Cu, Ni and W really gave oxides, but it gave the metal in 7. It was off by a mean 122 K (23% of the absolute temperature; +89 K with its sign) in 11 lowest reported temperatures of growth, most of all on the nitrides, against 79 K for guessing their median. In 11 temperatures of decomposition, many only bounds and none on Cu or Ni, it was off by 264 K (51%; +264 K), or 135 K (26%; +84 K) with graphite, against 66 K. Those figures count as 650 °C the 2 that didn't grow below that, and the 7 that didn't decompose (1 with graphite)."], "members": [{"member": "CH3OH", "note": "In the model all sites are alike, and each fragment and top has the best place that was found, so on this face every site can act as the step's edge, and the terraces have no paths of their own. The precursor's carbon has no sink in the model's main runs, so any that stays shuts the face, and limits the growth by assumption. A lack of deposition by the precursor alone, or a window's upper end, is therefore no sign that it's stable. In the other limit, if its carbon can also become graphite with no barrier, which may be too easy, the precursor alone first goes on depositing at 100 °C in rev-vdW-DF2. Only bare C atoms and chains become graphite, so any other fragments can jam the face, and delay that by over 100 K. Growth counts as self-limited at 200 °C in RPBE, though it's unlimited at a lower temperature. Only thresholds tell the two apart, so it may still rise in step with the dose. At 250 °C in r²SCAN+rVV10, where no growth is given, Mo starts to deposit within 200 more cycles, though perhaps not as the pure film. A functional was run so long at one temperature at most, so growth may start late at others too. Near or below the simulated amounts of C*, DFT's layers rebuild the face or react, so their saturation is unsure, and a real face may go on reacting.", "rev-vdW-DF2": 0.0, "r²SCAN+rVV10": 0.0, "optB88-vdW": 0.0, "RPBE": 0.0}, {"member": "H2", "note": "In the model all sites are alike, and each fragment and top has the best place that was found, so on this face every site can act as the step's edge, and the terraces have no paths of their own. The precursor's carbon has no sink in the model's main runs, so any that stays shuts the face, and limits the growth by assumption. A lack of deposition by the precursor alone, or a window's upper end, is therefore no sign that it's stable. In the other limit, if its carbon can also become graphite with no barrier, which may be too easy, the precursor alone first goes on depositing at 100 °C in rev-vdW-DF2. Only bare C atoms and chains become graphite, so any other fragments can jam the face, and delay that by over 100 K. Growth counts as self-limited at 150 to 225 °C in rev-vdW-DF2; 125 to 225 °C in optB88-vdW; 150 to 200 °C in RPBE, though it's unlimited at a lower temperature. Only thresholds tell the two apart, so it may still rise in step with the dose. Near or below the simulated amounts of C*, DFT's layers rebuild the face or react, so their saturation is unsure, and a real face may go on reacting.", "rev-vdW-DF2": 0.0, "r²SCAN+rVV10": 0.0, "optB88-vdW": 0.0, "RPBE": 0.0}, {"member": "H2O", "note": "In the model all sites are alike, and each fragment and top has the best place that was found, so on this face every site can act as the step's edge, and the terraces have no paths of their own. The precursor's carbon has no sink in the model's main runs, so any that stays shuts the face, and limits the growth by assumption. A lack of deposition by the precursor alone, or a window's upper end, is therefore no sign that it's stable. In the other limit, if its carbon can also become graphite with no barrier, which may be too easy, the precursor alone first goes on depositing at 100 °C in rev-vdW-DF2. Only bare C atoms and chains become graphite, so any other fragments can jam the face, and delay that by over 100 K. Growth counts as self-limited at 175 °C in RPBE, though it's unlimited at a lower temperature. Only thresholds tell the two apart, so it may still rise in step with the dose. Near or below the simulated amounts of C* and O*, DFT's layers rebuild the face or react, so their saturation is unsure, and a real face may go on reacting.", "rev-vdW-DF2": 0.0, "r²SCAN+rVV10": 0.0, "optB88-vdW": 0.0, "RPBE": 0.0}, {"member": "HCOOH", "note": "In the model all sites are alike, and each fragment and top has the best place that was found, so on this face every site can act as the step's edge, and the terraces have no paths of their own. The precursor's carbon has no sink in the model's main runs, so any that stays shuts the face, and limits the growth by assumption. A lack of deposition by the precursor alone, or a window's upper end, is therefore no sign that it's stable. In the other limit, if its carbon can also become graphite with no barrier, which may be too easy, the precursor alone first goes on depositing at 100 °C in rev-vdW-DF2. Only bare C atoms and chains become graphite, so any other fragments can jam the face, and delay that by over 100 K. Growth counts as self-limited at 175 to 200 °C in r²SCAN+rVV10; 200 °C in RPBE, though it's unlimited at a lower temperature. Only thresholds tell the two apart, so it may still rise in step with the dose. Near or below the simulated amounts of C* and O*, DFT's layers rebuild the face or react, so their saturation is unsure, and a real face may go on reacting.", "rev-vdW-DF2": 0.0, "r²SCAN+rVV10": 0.0, "optB88-vdW": 0.0, "RPBE": 0.0}, {"member": "N2H4", "note": "In the model all sites are alike, and each fragment and top has the best place that was found, so on this face every site can act as the step's edge, and the terraces have no paths of their own. The precursor's carbon has no sink in the model's main runs, so any that stays shuts the face, and limits the growth by assumption. A lack of deposition by the precursor alone, or a window's upper end, is therefore no sign that it's stable. In the other limit, if its carbon can also become graphite with no barrier, which may be too easy, the precursor alone first goes on depositing at 100 °C in rev-vdW-DF2. Only bare C atoms and chains become graphite, so any other fragments can jam the face, and delay that by over 100 K. Growth counts as self-limited at 175 and 225 to 250 °C in r²SCAN+rVV10; 200 to 225 °C in optB88-vdW; 150 to 200 °C in RPBE, though it's unlimited at a lower temperature. Only thresholds tell the two apart, so it may still rise in step with the dose. Near or below the simulated amounts of C* and N*, DFT's layers rebuild the face or react, so their saturation is unsure, and a real face may go on reacting.", "rev-vdW-DF2": 0.0, "r²SCAN+rVV10": 0.0, "optB88-vdW": 0.0, "RPBE": 0.0}, {"member": "NH3", "note": "In the model all sites are alike, and each fragment and top has the best place that was found, so on this face every site can act as the step's edge, and the terraces have no paths of their own. The precursor's carbon has no sink in the model's main runs, so any that stays shuts the face, and limits the growth by assumption. A lack of deposition by the precursor alone, or a window's upper end, is therefore no sign that it's stable. In the other limit, if its carbon can also become graphite with no barrier, which may be too easy, the precursor alone first goes on depositing at 100 °C in rev-vdW-DF2. Only bare C atoms and chains become graphite, so any other fragments can jam the face, and delay that by over 100 K. Growth counts as self-limited at 175 °C in r²SCAN+rVV10; 150 to 200 °C in RPBE, though it's unlimited at a lower temperature. Only thresholds tell the two apart, so it may still rise in step with the dose. Near or below the simulated amounts of C* and N*, DFT's layers rebuild the face or react, so their saturation is unsure, and a real face may go on reacting.", "rev-vdW-DF2": 0.0, "r²SCAN+rVV10": 0.0, "optB88-vdW": 0.0, "RPBE": 0.0}, {"member": "O2", "note": "With O2 or O3 alone, all 12 checked published processes of Co, Cu, Ni and W gave oxides, which can't grow in these cycles, so the growth of metallic Mo is probably false. In the model all sites are alike, and each fragment and top has the best place that was found, so on this face every site can act as the step's edge, and the terraces have no paths of their own. The precursor's carbon has no sink in the model's main runs, so any that stays shuts the face, and limits the growth by assumption. A lack of deposition by the precursor alone, or a window's upper end, is therefore no sign that it's stable. In the other limit, if its carbon can also become graphite with no barrier, which may be too easy, the precursor alone first goes on depositing at 100 °C in rev-vdW-DF2. Only bare C atoms and chains become graphite, so any other fragments can jam the face, and delay that by over 100 K. MoO3 leaves as fast as its vapour pressure in the model allows at 300 to 375 °C in RPBE. That rate is an upper bound, and the pressure can be several powers of ten off, so any etching, onset or end of growth there is unsure. Near or below the simulated amounts of C* and O*, DFT's layers rebuild the face or react, so their saturation is unsure, and a real face may go on reacting.", "rev-vdW-DF2": 0.0, "r²SCAN+rVV10": 0.0, "optB88-vdW": 0.0, "RPBE": 0.0}, {"member": "O2 and then H2", "note": "In the model all sites are alike, and each fragment and top has the best place that was found, so on this face every site can act as the step's edge, and the terraces have no paths of their own. The precursor's carbon has no sink in the model's main runs, so any that stays shuts the face, and limits the growth by assumption. A lack of deposition by the precursor alone, or a window's upper end, is therefore no sign that it's stable. In the other limit, if its carbon can also become graphite with no barrier, which may be too easy, the precursor alone first goes on depositing at 100 °C in rev-vdW-DF2. Only bare C atoms and chains become graphite, so any other fragments can jam the face, and delay that by over 100 K. MoO3 leaves as fast as its vapour pressure in the model allows at 300 to 375 °C in RPBE. That rate is an upper bound, and the pressure can be several powers of ten off, so any etching, onset or end of growth there is unsure. Near or below the simulated amounts of C* and O*, DFT's layers rebuild the face or react, so their saturation is unsure, and a real face may go on reacting.", "rev-vdW-DF2": 0.0, "r²SCAN+rVV10": 0.0, "optB88-vdW": 0.0, "RPBE": 0.0}, {"member": "O3", "note": "With O2 or O3 alone, all 12 checked published processes of Co, Cu, Ni and W gave oxides, which can't grow in these cycles, so the growth of metallic Mo is probably false. In the model all sites are alike, and each fragment and top has the best place that was found, so on this face every site can act as the step's edge, and the terraces have no paths of their own. The precursor's carbon has no sink in the model's main runs, so any that stays shuts the face, and limits the growth by assumption. A lack of deposition by the precursor alone, or a window's upper end, is therefore no sign that it's stable. In the other limit, if its carbon can also become graphite with no barrier, which may be too easy, the precursor alone first goes on depositing at 100 °C in rev-vdW-DF2. Only bare C atoms and chains become graphite, so any other fragments can jam the face, and delay that by over 100 K. MoO3 leaves as fast as its vapour pressure in the model allows at 300 to 375 °C in RPBE. That rate is an upper bound, and the pressure can be several powers of ten off, so any etching, onset or end of growth there is unsure. Near or below the simulated amounts of C* and O*, DFT's layers rebuild the face or react, so their saturation is unsure, and a real face may go on reacting.", "rev-vdW-DF2": 0.0, "r²SCAN+rVV10": 0.0, "optB88-vdW": 0.0, "RPBE": 0.0}, {"member": "O3 and then H2", "note": "In the model all sites are alike, and each fragment and top has the best place that was found, so on this face every site can act as the step's edge, and the terraces have no paths of their own. The precursor's carbon has no sink in the model's main runs, so any that stays shuts the face, and limits the growth by assumption. A lack of deposition by the precursor alone, or a window's upper end, is therefore no sign that it's stable. In the other limit, if its carbon can also become graphite with no barrier, which may be too easy, the precursor alone first goes on depositing at 100 °C in rev-vdW-DF2. Only bare C atoms and chains become graphite, so any other fragments can jam the face, and delay that by over 100 K. MoO3 leaves as fast as its vapour pressure in the model allows at 300 to 375 °C in RPBE. That rate is an upper bound, and the pressure can be several powers of ten off, so any etching, onset or end of growth there is unsure. Near or below the simulated amounts of C* and O*, DFT's layers rebuild the face or react, so their saturation is unsure, and a real face may go on reacting.", "rev-vdW-DF2": 0.0, "r²SCAN+rVV10": 0.0, "optB88-vdW": 0.0, "RPBE": 0.0}], "agreement": {"margin": 25.0, "all methods but RPBE": {"on_each_member's_sign": {"agree": 0, "disagree": 0, "too_close_to_tell": 10}, "on_each_pair's_order": {"agree": 0, "disagree": 0, "too_close_to_tell": 45}}, "all methods": {"on_each_member's_sign": {"agree": 0, "disagree": 0, "too_close_to_tell": 10}, "on_each_pair's_order": {"agree": 0, "disagree": 0, "too_close_to_tell": 45}}, "r²SCAN+rVV10 against rev-vdW-DF2": {"on_each_member's_sign": {"agree": 0, "disagree": 0, "too_close_to_tell": 10}, "on_each_pair's_order": {"agree": 0, "disagree": 0, "too_close_to_tell": 45}, "mean_difference": 0.0, "mean_absolute_difference_as_percent_of_the_mean_size": null, "mean_absolute_difference_in_changes_between_members_as_percent_of_their_mean_size": null}, "optB88-vdW against rev-vdW-DF2": {"on_each_member's_sign": {"agree": 0, "disagree": 0, "too_close_to_tell": 10}, "on_each_pair's_order": {"agree": 0, "disagree": 0, "too_close_to_tell": 45}, "mean_difference": 0.0, "mean_absolute_difference_as_percent_of_the_mean_size": null, "mean_absolute_difference_in_changes_between_members_as_percent_of_their_mean_size": null}, "RPBE against rev-vdW-DF2": {"on_each_member's_sign": {"agree": 0, "disagree": 0, "too_close_to_tell": 10}, "on_each_pair's_order": {"agree": 0, "disagree": 0, "too_close_to_tell": 45}, "mean_difference": 0.0, "mean_absolute_difference_as_percent_of_the_mean_size": null, "mean_absolute_difference_in_changes_between_members_as_percent_of_their_mean_size": null}}}]}